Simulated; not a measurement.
{"title": "Diffusion of I through MoSi₂, as an interstitial", "series": ["I in silicides, between the sites", "Light impurities in MoSi₂, between the sites"], "method": "Plane-wave PAW DFT in VASP 6.6.1, in a neutral periodic cell of the ideal crystal, of fixed size, with no spin–orbit coupling. The supercells have no spin, though PBEsol tested the guest's main structures for a moment. The learned potentials PET-OMat-S 1.0 and PET-MAD-S 1.6 proposed structures and shaped the optimiser's steps, and give none of the values. r²SCAN relaxed them with quicker settings: a coarse 2×2×2 k-mesh, a smearing of 0.2 eV, a cutoff of 400 eV, and softer PAW datasets, some with fewer semicore shells. Those also gave the guest's force constants, by central differences with the host held still. Its final energies are single points at 500 eV, with the recommended or harder datasets, on a 4×4×4 mesh in the coarse mesh's density (Harris's energy), extrapolated from a smearing of 0.1 eV to none. For those each structure was given any symmetry that it had within 0.1 Å, and stretched to those datasets' lattice, which was relaxed at 800 eV. r²SCAN+rVV10, PBEsol and RPBE gave single points at those structures on the coarse mesh, stretched to each one's own lattice (for r²SCAN+rVV10 only to first order, by the pressure), and take r²SCAN's correction for the mesh and its force constants. Each relaxed its own gases and elements.", "search": "Between them the potentials found 32 forms and tried 194 paths. r²SCAN's runs on those that could matter numbered 47 for single points, 4 for relaxations and 11 for searches for saddles. Each new saddle that converged was followed down to its ends. Twenty random cases were searched again, harder and from another seed but with the same potentials. They gave no path that was over 0.02 eV (1%) lower. The guest may push out a host atom that stays near, but the crystal has no other defect. In a real film, grain boundaries are often much faster than the lattice.", "definitions": "A migration barrier is the highest saddle of the lowest path found on which the guest can travel without end in those directions, over its lowest form. Directions are on the conventional cell's three axes. The diffusivity is a lone interstitial's, from harmonic transition-state theory for each hop found, summed over the crystal's network of them. It counts only the guest's own vibrations, and leaves out the host's, tunnelling, recrossing, expansion, melting and changes of phase. The theory fails where a barrier is under a few kT, and an error of 0.1 eV is 0.75 decades at 400 °C. The activation energy and D₀ are those of the tangent to ln D against 1/kT. The permeability is the interstitials' steady flux times a film's thickness, with 1 bar of each named gas on one side and no guest on the other. It assumes a dilute solution, surfaces in equilibrium with the gases, and that no compound of the guest forms, so under a reactive gas it's only a coefficient, to be scaled down to the guest's real activity. A relaxation volume is the defect's swelling of the crystal at a fixed shape: the rise in the cell's pressure times its volume, over the bulk modulus for an even scaling of the perfect crystal. A free crystal's can differ much where the crystal is anisotropic or its atoms shift under pressure, and a small one even in sign. The strain energy is roughly what the even swelling would release, and hasn't been taken off.", "known_errors": "We found no sound measurement for this sort of guest and host, so these values are unchecked. In tests, a still finer mesh moved barriers by up to 0.04 eV (3%) in eight cases, harder datasets at 600 eV by up to 0.01 eV (1%) in six, and a self-consistent density by as much in five. The fine mesh's own correction can be 0.2 eV (about 10%), so the path that the coarse one chose may not be quite the lowest. The cell's size wasn't tested. Relaxation volumes come from the coarse mesh, and were up to 12% off for five interstitials, and probably about 20% for copper's vacancy, though one doubtful test gave 50%. A hop that seemed to lie well under the highest had only one single point, which can miss its top.", "doubts": ["Some of these results are doubtful; see the notes after them."], "host": {"name": "MoSi₂", "structure": "tetragonal MoSi₂ type", "space_group": "I4/mmm (139)", "r²SCAN lattice constants, Å": [3.204, 3.204, 7.823], "r²SCAN bulk modulus, under a uniform stretch with no relaxation, GPa": 222, "supercell": "192 sites, about 15 Å or more from their images", "formation energy, eV per atom": {"r²SCAN": -0.46, "r²SCAN+rVV10": -0.49, "PBEsol": -0.6, "RPBE": -0.47}, "r²SCAN mean Bader charges, e": {"Mo": 0.13, "Si": -0.07}}, "traps": "In r²SCAN, the Mo vacancy binds this guest by 4.37 eV. In r²SCAN, the Si vacancy binds this guest by 7.57 eV. With vacancies in equilibrium, r²SCAN has at most about 10^-38 of the guests as interstitials at 400 °C. So a measured diffusivity would be that much lower, unless the guest moves faster with vacancies, which wasn't calculated. Such traps lower the effective diffusivity, but not the steady permeation by interstitials.", "values": {"migration barrier in all three dimensions, eV": {"static": {"r²SCAN": 3.44, "r²SCAN+rVV10": 3.5, "PBEsol": 3.47, "RPBE": 3.27}, "with zero-point energies": {"r²SCAN": 3.43, "r²SCAN+rVV10": 3.49, "PBEsol": 3.46, "RPBE": 3.27}}, "agreement": "r²SCAN, r²SCAN+rVV10, PBEsol and RPBE put the lowest static barrier from 3.27 to 3.50 eV, a spread of 7% of r²SCAN's value.", "diffusivity in the fastest direction": {"direction, in r²SCAN at 400 °C": "along [0 0 1]", "log₁₀ D, with D in m²/s": {"100 °C": {"r²SCAN": -53.3, "r²SCAN+rVV10": -54.0, "PBEsol": -53.7, "RPBE": -51.0}, "400 °C": {"r²SCAN": -32.5, "r²SCAN+rVV10": -33.0, "PBEsol": -32.8, "RPBE": -31.3}, "800 °C": {"r²SCAN": -23.0, "r²SCAN+rVV10": -23.2, "PBEsol": -23.1, "RPBE": -22.2}}, "activation energy at 400 °C, eV": {"r²SCAN": 3.44, "r²SCAN+rVV10": 3.49, "PBEsol": 3.47, "RPBE": 3.27}, "log₁₀ D₀ at 400 °C, with D₀ in m²/s": {"r²SCAN": -6.8, "r²SCAN+rVV10": -6.8, "PBEsol": -6.8, "RPBE": -6.8}}, "diffusivity in the slowest direction": {"direction, in r²SCAN at 400 °C": "within the (0 0 1) plane", "log₁₀ D, with D in m²/s": {"100 °C": {"r²SCAN": -53.7, "r²SCAN+rVV10": -54.5, "PBEsol": -54.1, "RPBE": -51.5}, "400 °C": {"r²SCAN": -33.0, "r²SCAN+rVV10": -33.4, "PBEsol": -33.2, "RPBE": -31.8}, "800 °C": {"r²SCAN": -23.4, "r²SCAN+rVV10": -23.7, "PBEsol": -23.6, "RPBE": -22.6}}, "activation energy at 400 °C, eV": {"r²SCAN": 3.44, "r²SCAN+rVV10": 3.5, "PBEsol": 3.47, "RPBE": 3.27}, "log₁₀ D₀ at 400 °C, with D₀ in m²/s": {"r²SCAN": -7.2, "r²SCAN+rVV10": -7.2, "PBEsol": -7.2, "RPBE": -7.2}}, "log₁₀ of the permeability in the fastest direction, in atoms m⁻¹ s⁻¹": {"under I₂": {"100 °C": {"r²SCAN": -172.4, "r²SCAN+rVV10": -170.4, "PBEsol": -161.6, "RPBE": -164.6}, "400 °C": {"r²SCAN": -87.8, "r²SCAN+rVV10": -86.7, "PBEsol": -81.9, "RPBE": -83.5}, "800 °C": {"r²SCAN": -48.6, "r²SCAN+rVV10": -47.9, "PBEsol": -44.8, "RPBE": -45.9}}, "under HI and H₂": {"100 °C": {"r²SCAN": -174.0, "r²SCAN+rVV10": -172.0, "PBEsol": -163.4, "RPBE": -165.8}, "400 °C": {"r²SCAN": -89.0, "r²SCAN+rVV10": -87.8, "PBEsol": -83.1, "RPBE": -84.4}, "800 °C": {"r²SCAN": -49.4, "r²SCAN+rVV10": -48.7, "PBEsol": -45.8, "RPBE": -46.6}}}}, "the lowest form, in r²SCAN": {"form": "The guest is on a site of Si, 0.06 Å from its centre. Site with no atom of its own within 0.7 Å: Si (2.5 Å from the guest). An atom of Si (3.0 Å from the guest) lies off the sites, or shares one. An atom of Si (3.2 Å from the guest) lies off the sites, or shares one.", "guest's nearest atoms' distances, Å": {"Mo": [2.69, 2.7, 2.7, 2.71, 2.71], "Si": [2.79, 2.79, 2.82, 2.82, 2.98, 3.21, 3.23, 3.26, 3.26, 3.29]}, "guest's Bader charge, e": -0.3, "guest's Bader volume, Å³": 19.0, "quanta of the guest's vibrations, meV": [22, 23, 23], "relaxation volume, Å³": 31.5, "strain energy of the fixed cell, eV": 0.27, "atoms around the guest (x y z from it, Å)": "Mo 0.03 0.00 -2.69; Mo -1.65 1.75 1.23; Mo -1.65 -1.75 1.23; Mo 1.70 -1.70 1.23; Mo 1.70 1.70 1.23; Si -1.67 -1.71 -1.43; Si -1.67 1.71 -1.43; Si 1.72 1.70 -1.44; Si 1.72 -1.70 -1.44; Si 0.98 0.00 2.82; Si -1.25 0.00 2.95; Si -3.23 0.00 -0.07; Si 0.02 3.26 -0.07; Si 0.02 -3.26 -0.07; Si 3.29 0.00 -0.07"}, "the highest saddle for travel in all three dimensions, in r²SCAN": {"on a hop in which": "the guest moves 1.46 Å, an atom of Si moves 1.18 Å, an atom of Si moves 1.06 Å and an atom of Si moves 1.04 Å", "form": "The guest lies 1.18 Å from the nearest site, which is one of Si. Site with no atom of its own within 0.7 Å: Si (1.2 Å from the guest). An atom of Si (2.5 Å from the guest) lies off the sites, or shares one.", "guest's nearest atoms' distances, Å": {"Si": [2.49, 2.5, 2.5, 2.61, 3.11], "Mo": [2.59, 2.59, 2.67, 3.14]}, "guest's Bader charge, e": -0.77, "guest's Bader volume, Å³": 20.4, "quanta of the guest's vibrations across the path, meV": [24, 27], "relaxation volume, Å³": 38.0, "strain energy of the fixed cell, eV": 0.39, "atoms around the guest (x y z from it, Å)": "Si 0.00 2.49 -0.08; Si 2.28 -0.55 -0.87; Si -2.28 -0.55 -0.87; Mo 1.84 -0.52 1.74; Mo -1.84 -0.52 1.74; Si 0.00 -2.60 0.29; Mo 0.00 1.27 -2.35; Si 0.00 1.07 2.93; Mo 0.00 -2.18 -2.26"}, "path": {"about": "These hops can be repeated without end, with any steps between forms that differ by under 0.35 Å, which are taken to have no barrier and aren't listed. Energies here are r²SCAN's with the quicker settings, which can be 0.1 eV or more off, over form A, which is the lowest. A form with no energy wasn't fully relaxed in DFT, and its shape may be a learned potential's.", "forms": {"A": {"energy, eV": 0.0, "form": "The guest is on a site of Si, 0.06 Å from its centre. Site with no atom of its own within 0.7 Å: Si (2.5 Å from the guest). An atom of Si (3.0 Å from the guest) lies off the sites, or shares one. An atom of Si (3.2 Å from the guest) lies off the sites, or shares one.", "guest's nearest atoms' distances, Å": {"Mo": [2.69, 2.7, 2.7, 2.71, 2.71], "Si": [2.79, 2.79, 2.82, 2.82, 2.98, 3.21, 3.23, 3.26, 3.26, 3.29]}}, "B": {"energy, eV": 0.94, "form": "The guest is on a site of Si, 0.04 Å from its centre. An atom of Si (3.6 Å from the guest) lies off the sites, or shares one.", "guest's nearest atoms' distances, Å": {"Mo": [2.64, 2.66, 2.67, 2.69, 2.72], "Si": [2.72, 2.76, 2.76, 2.78, 2.8, 3.24, 3.25, 3.3, 3.3]}}, "C": {"energy, eV": null, "form": "The guest is on a site of Si, 0.37 Å from its centre. An atom of Si (2.4 Å from the guest) lies off the sites, or shares one.", "guest's nearest atoms' distances, Å": {"Si": [2.38, 2.67, 2.67, 2.74, 2.97], "Mo": [2.52, 2.52, 2.76, 2.88, 2.88]}}, "D": {"energy, eV": null, "form": "The guest lies 1.7 Å from the nearest site, which is one of Si. Sites with no atom of their own within 0.7 Å: Si (1.7 Å from the guest), Si (1.7 Å from the guest), Si (1.8 Å from the guest), Si (1.8 Å from the guest). An atom of Si (2.5 Å from the guest) lies off the sites, or shares one. An atom of Si (2.5 Å from the guest) lies off the sites, or shares one. An atom of Si (2.7 Å from the guest) lies off the sites, or shares one. An atom of Si (2.7 Å from the guest) lies off the sites, or shares one.", "guest's nearest atoms' distances, Å": {"Si": [2.53, 2.53, 2.7, 2.7], "Mo": [2.63, 2.64, 2.72, 2.72]}}}, "hops": [{"from": "A", "to": "B", "in which": "an atom of Si moves 2.6 Å, an atom of Si moves 1.98 Å and an atom of Si moves 1.67 Å", "top, eV": 2.84}, {"from": "B", "to": "C", "top, eV": null, "note": "No saddle was shown to join these forms. The path is a learned potential's or a straight one, which DFT checked only by single points."}, {"from": "C", "to": "D", "in which": "the guest moves 1.46 Å, an atom of Si moves 1.18 Å, an atom of Si moves 1.06 Å and an atom of Si moves 1.04 Å", "top, eV": 3.44}, {"from": "D", "to": "C", "in which": "the guest moves 1.46 Å, an atom of Si moves 1.18 Å, an atom of Si moves 1.06 Å and an atom of Si moves 1.04 Å", "top, eV": 3.44}, {"from": "C", "to": "B", "top, eV": null, "note": "No saddle was shown to join these forms. The path is a learned potential's or a straight one, which DFT checked only by single points."}, {"from": "B", "to": "A", "in which": "an atom of Si moves 2.6 Å, an atom of Si moves 1.98 Å and an atom of Si moves 1.67 Å", "top, eV": 2.84}]}, "notes_on_the_results": {"doubts": ["Vacancies' energies converge slowly with the cell's size in MoSi₂ and WSi₂. ", "The fixed cell holds 0.27 eV of strain with the lowest interstitial, and in a larger one its energy would probably be lower by half of that or more.", "The fixed cell holds 0.39 eV of strain with the highest saddle, and in a larger one its energy would probably be lower by half of that or more.", "So high a barrier has many rival paths, and may be too high."]}, "run_times": ["a perfect crystal, relaxed in r²SCAN in VASP, 4 runs (1 to 3 atoms): 74 to 603 s each on 32 vCPUs (AMD EPYC, Intel Xeon).", "a perfect crystal, relaxed in PBEsol in VASP, 3 runs (1 to 3 atoms): 35 to 330 s each on 32 vCPUs (AMD EPYC).", "a perfect crystal, relaxed in RPBE in VASP, 3 runs (1 to 3 atoms): 33 to 336 s each on 32 vCPUs (AMD EPYC, Intel Xeon).", "a perfect crystal, relaxed in r²SCAN+rVV10 in VASP, 3 runs (1 to 3 atoms): 50 to 656 s each on 32 vCPUs (AMD EPYC).", "a reference gas, relaxed in r²SCAN in VASP, with its vibrations, 3 runs (2 atoms): 191 to 381 s each on 16 vCPUs (AMD EPYC, Intel Xeon).", "a reference gas, relaxed in PBEsol in VASP, with its vibrations, 3 runs (2 atoms): 65 to 195 s each on 16 vCPUs (AMD EPYC).", "a reference gas, relaxed in RPBE in VASP, with its vibrations, 3 runs (2 atoms): 65 to 102 s each on 16 vCPUs (AMD EPYC).", "a reference gas, relaxed in r²SCAN+rVV10 in VASP, with its vibrations, 3 runs (2 atoms): 435 to 550 s each on 16 vCPUs (AMD EPYC, Intel Xeon).", "single points in r²SCAN and r²SCAN+rVV10 in VASP, with Bader charges by critic2, and r²SCAN's levels on the fine mesh, 4 runs (192 to 193 atoms): 5,905 to 10,384 s each on 32 vCPUs (AMD EPYC, Intel Xeon).", "a PBEsol single point in VASP, on the coarse mesh, 4 runs (192 to 193 atoms): 1,586 to 1,833 s each on 16 vCPUs (AMD EPYC, Intel Xeon).", "a RPBE single point in VASP, on the coarse mesh, 4 runs (192 to 193 atoms): 1,788 to 2,868 s each on 16 vCPUs (AMD EPYC, Intel Xeon).", "a search for forms and paths with the learned potential PET-OMat-S 1.0, which only proposes structures (193 atoms): 2,768 s on 8 vCPUs (AMD EPYC).", "a search for forms and paths with the learned potential PET-MAD-S 1.6, which only proposes structures (193 atoms): 2,402 s on 8 vCPUs (AMD EPYC).", "the choice of the next runs, with any further paths from the learned potential PET-OMat-S 1.0, 14 runs: 2 to 114 s each on 4 vCPUs (AMD EPYC, Intel Xeon).", "a r²SCAN single point in VASP, to screen a proposed structure, 47 runs (193 atoms): 1,118 to 3,832 s each on 16 vCPUs (AMD EPYC, Intel Xeon).", "a r²SCAN relaxation in VASP, with the guest's force constants, 4 runs (193 atoms): 3,944 to 7,319 s each on 32 vCPUs (AMD EPYC, Intel Xeon).", "a r²SCAN search for a saddle in VASP, with the guest's force constants and a descent to its ends, 7 runs (193 atoms): 6,484 to 22,526 s each on 32 vCPUs (AMD EPYC, Intel Xeon).", "a r²SCAN search for a saddle in VASP, from an elastic band, with the guest's force constants and a descent to its ends, 4 runs (193 atoms): 17,250 to 56,508 s each on 32 vCPUs (AMD EPYC, Intel Xeon).", "PBEsol single points in VASP, with and without spin, 2 runs (193 atoms): 4,296 to 5,341 s each on 16 vCPUs (AMD EPYC, Intel Xeon)."]}